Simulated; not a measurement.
{"formula": "LuBiRu2O7", "space_group": "Imma", "property": "Bader charges", "method": {"name": "r²SCAN, with Bader's analysis of the density", "program": "our DFT code", "known_error": "In our tests on over 100 crystals, our DFT code's and VASP's mean charges of an element differed by 0.01 e in the median, and by about 0.3 e at most, in perchlorates, where our DFT code's match a calculation with all the electrons."}, "notes": ["Sites are numbered by element in the order of the structure's list, and are given only where an element's atoms differ by 0.05 e or more.", "A Bader charge is not an oxidation state: in a salt it's usually smaller, and in an alloy it also counts how the atoms share the space.", "Our own script averages the atoms' charges, and gives any maximum of the density on a bond between two like atoms of a non-metal or metalloid to those atoms.", "The values leave out spin–orbit coupling.", "The remaining notes are on the crystal's structure and ground state.", "The ground state's band edges weren't searched for again with spin–orbit coupling, so its gap with that may be too wide. The ground state's two gaps alone don't show whether spin–orbit coupling has inverted the bands.", "The magnetic orders were compared without spin–orbit coupling, which is strong on Ru, and can change which is lowest.", "r²SCAN can choose the wrong magnetic order, or give one to a crystal that really has none."], "caution": "The crystal's structure or ground state is in some doubt; see the notes after the results.", "structure": {"cell": {"a": 7.183, "b": 7.225, "c": 10.22}, "sites": [["Lu", "4a", 0, 0, 0], ["Bi", "4c", 0.25, 0.25, 0.25], ["Ru", "4b", 0, 0, 0.5], ["Ru", "4d", 0.25, 0.25, 0.75], ["O", "4e", 0, 0.25, 0.1136], ["O", "4e", 0, 0.25, 0.4206], ["O", "4e", 0, 0.25, 0.8345], ["O", "16j", 0.2132, 0.0436, 0.6222]], "relaxed_in": "r²SCAN", "starting_structure": "a guess, made by putting other elements into another crystal's structure, and relaxing or resizing it with learned potentials"}, "values": {"mean_charges_e": {"Lu": 2.25, "Bi": 2.02, "Ru": 1.88, "O": -1.15}, "charges_of_unlike_sites_e": {"O1": -1.36, "O2": -1.08, "O3": -1.13, "O4": -1.11}, "mean_basin_volumes_Å3": {"Lu": 11.8, "Bi": 16.2, "Ru": 11.1, "O": 11.8}}, "ground_state": {"method": "r²SCAN", "program": "our DFT code", "energy_above_hull_meV_per_atom": 9, "magnetic_order": "antiferromagnetic"}, "notes_on_the_results": {"notes": ["The remaining notes are on the crystal's structure and ground state.", "In its magnetic order, a distortion shifts atoms by up to 0.09 Å, which is averaged out in the structure that is given.", "Without a U, the gap in r²SCAN of a compound with moments on an open d shell can be several times too narrow."]}, "run_times": {"this_property": ["Our DFT code, r²SCAN single point with Bader charges (44 atoms, 72 k-points, spin-polarised): 5.1 min on 16 vCPUs (Intel Xeon)."]}}